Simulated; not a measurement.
{"material": "R-3m Bi₄Se₃(0001) on P4₂/mnm MgF₂(100)", "family": "metals on semiconductors and insulators", "design": {"substrate": "MgF2", "film": "Bi4Se3", "fit": 1}, "method": "One abrupt interface between two stoichiometric slabs in vacuum, at 0 K, with the film strained to the substrate. Indices are on the axes of each space group's standard setting. Each crystal was relaxed beforehand in r²SCAN+rVV10 in VASP. The learned potential PET-MAD ranked its faces and endings, and with D3 chose the arrangement, and but for magnetic metals and some other magnets set the film's thinning and inner displacements and each slab's far face, which DFT holds as they are. r²SCAN+rVV10 in our DFT code (PAW, 480 eV, dipole correction) relaxed up to 6 Å on each side of the interface, and the same atoms of each slab alone, for up to three pairs of endings. The values are those of the pair with the highest work of separation less the cost of its two cuts, which is the potential's less what the bare slabs gain in DFT. Band edges are those of the unstrained bulk crystals in HSE06, plus any spin–orbit shift from r²SCAN in VASP, lined up by the atoms' potentials in each slab's middle, and followed to the interface along any field there.", "check_against_measurements": {"summary": "The barriers were compared with published measurements on 249 pairs, whatever face was measured and with a pair's two barriers related by its measured gap, and were 0.45 eV off for electrons and 0.53 for holes (root mean square), with the largest misses on wide gaps. Their differences between two substrates under one metal beat predicting none, though for electrons only narrowly without the gaps of over 5 eV, but those between two metals on one substrate didn't: they were 0.44 eV off against 0.38, though 70% of those measured at 0.2 eV or more had the right sign. The works were compared with those of 62 pairs, mostly from liquid drops on ceramics or glass and then raised by 28% (the median by which the solid metals' calculated surface energies exceed their liquids' measured surface tensions), and were 0.76 J/m² too high on average, most of all on nitrides, SiC and diamond, and their differences were worse than predicting none (1.04 against 0.54 J/m²). The dipole is unchecked. Where two metals' barriers were calculated to differ by 0.65 eV or more, the measured difference was typically a third of that, so a ranking of metals is the calculation's, and may not hold in real contacts. The 25 electron barriers that were calculated at 0.6 eV or less, with 1.5 eV or more for holes, were 0.5 eV too low on average. About a fifth of the library was added after this comparison: most of its magnets, ordered alloys and semimetals, every crystal of over 24 atoms, and those with Pr, Nd or a noble gas. Eleven electron barriers with those metals, seven of them Cr's, were then 0.77 eV off, or 0.43 without Cr on BN, which was 2.2 eV too low. Three more were stopped unfinished.", "properties": {"electron barrier": {"bar": "missed, with an error in a change of substrate of 0.63 eV, against a bar of 0.40 and 1.31 for predicting no change", "least_change_taken_as_resolved": "0.65 eV"}, "hole barrier": {"bar": "missed, with an error in a change of substrate of 0.80 eV, against a bar of 0.40 and 1.71 for predicting no change", "least_change_taken_as_resolved": "0.8 eV"}}, "failed": {"a barrier's change between two metals on one substrate": "an error of 0.44 eV, against a bar of 0.40 and 0.38 for predicting no change", "work of separation": "an error in a change of 1.04 J/m², against a bar of 0.45 and 0.54 for predicting no change"}}, "known_limit": "Against measurements of liquid metals on crystals with a gap, this method's works of separation did worse than predicting no change. They are those of ideal, clean faces, and can be many times the measured ones, above all on diamond, SiC and nitrides.", "warnings": ["Nothing tests how far the two crystals would react in time, or whether this interface could be grown. Other faces, endings or oxygen contents can give very different values."], "caution": "Some of these results are doubtful; see the notes after them.", "substrate": {"formula": "MgF2", "space_group": "P4_2/mnm", "lattice_lengths_A": [4.586, 4.586, 3.027], "face": "(100)", "cells_in_the_ending": 1, "outer_planes_before_relaxing": "F, Mg at 0.9 Å, F at 1.8 Å, F at 2.3 Å", "on_the_relaxed_bare_face": "each element's outermost atom lies at a depth of 0.0 Å for F and 1.0 Å for Mg", "hse06_gap_eV": 9.63, "r2scan_rvv10_gap_without_spin_orbit_coupling_eV": 8.14, "spin_orbit_coupling_included": false, "bare_ionisation_energy_eV": 11.62, "bare_electron_affinity_eV": 1.99}, "film": {"formula": "Bi4Se3", "space_group": "R-3m", "lattice_lengths_A": [4.275, 4.275, 40.73], "face": "(0001)", "cells_in_the_ending": 1, "outer_planes_before_relaxing": "Bi, Bi at 1.7 Å", "on_the_relaxed_bare_face": "each element's outermost atom lies at a depth of 0.0 Å for Bi and 4.3 Å for Se", "note": "The lattice lengths are the unstrained crystal's, and the bare levels the strained film's.", "bare_work_function_eV": 4.43}, "fit": "7 cells of Bi₄Se₃(0001) on 8 of MgF₂(100), with [10-10] along [01-2], in 111.1 Å² and 241 atoms; the film is strained by +2.8% and −2.5% in the plane and +0.1% along its normal", "values": {"electron_barrier_eV": 2.72, "hole_barrier_eV": 6.91, "work_of_separation_J_per_m2": 0.19, "shortest_distance_across_A": 3.14, "interface_dipole_eV": -0.28}, "standard_errors": {"electron_barrier_eV": 0.06, "hole_barrier_eV": 0.06, "interface_dipole_eV": 0.06}, "definitions": {"electron_barrier_eV": "The substrate's conduction edge less the Fermi level.", "hole_barrier_eV": "The Fermi level less the substrate's valence edge.", "work_of_separation_J_per_m2": "The energy to part the interface into two relaxed slabs, with the film still strained.", "shortest_distance_across_A": "The shortest distance between an atom of the substrate and one of the film.", "interface_dipole_eV": "How far joining raises the film's levels against the substrate's, from where a common vacuum level puts them.", "standard_errors": "Rough allowances for tied endings, a field in a slab, charge in r²SCAN's bands or a semimetal's gap on the k-mesh. They aren't statistical, and leave out the method's own error."}, "search": ["the learned potential PET-MAD, with D3's dispersion, relaxed 32 placings of 2 pairs of endings, and has a work of separation of 0.25 J/m² for this one", "MgF₂ ends, before relaxing and in one cell of its face, in F, Mg at 0.9 Å, F at 1.8 Å, F at 2.3 Å", "Bi₄Se₃ ends, before relaxing and in one cell of its face, in Bi, Bi at 1.7 Å"], "other_endings": ["in the same DFT with Bi₄Se₃ ending in Se, Bi at 1.5 Å, which ranks 0.04 J/m² behind: electron barrier 3.24 eV, hole barrier 6.39 eV, dipole −0.19 eV and work of separation 0.16 J/m², with a bare work function of 5.03 eV for Bi₄Se₃ and Se–F nearest across (its joined cell's furthest atom, of F, moved 0.28 Å)"], "bonding": "shortest distance across 3.14 Å (Bi–F, the film's atom first); contacts within 1.17 times their covalent radii and 0.7 Å of both atoms' shortest: none", "structure": {"cell_A": [[6.053, 4.586, 0.0], [-6.053, 13.759, 0.0], [0.0, 0.0, 46.08]], "symbols": "F Mg F F Mg F F Mg F F Mg F F Mg F F Mg F F Mg F F Mg F F Mg F F Mg F F Mg F F Mg F F Mg F F Mg F F Mg F F Mg F F Mg F F Mg F F Mg F F Mg F F Mg F F Mg F F Mg F F Mg F F Mg F F Mg F F Mg F F Mg F F Mg F F Mg F F Mg F F Mg F F Mg F F Mg F F Mg F F Mg F F Mg F F Mg F F Mg F F Mg F F Mg F F Mg F F Mg F F Mg F F Mg F F Mg F F Mg F F Mg F F Mg F F Mg F F Mg F F Mg F F Mg F F Mg F F Mg F F Mg F F Mg F F Mg F F Mg F F Mg F F Mg F F Mg F F Mg F F Mg F Se Bi Se Bi Se Bi Bi Se Bi Se Bi Se Bi Bi Se Bi Se Bi Se Bi Bi Se Bi Se Bi Se Bi Bi Se Bi Se Bi Se Bi Bi Se Bi Se Bi Se Bi Bi Se Bi Se Bi Se Bi Bi", "substrate_atoms": 192, "positions_from_the_learned_potential_A": [[-3.03, 10.81, 7.02], [-1.51, 11.41, 8.0], [-3.03, 12.48, 8.85], [-1.51, 10.13, 9.46], [-3.03, 9.18, 10.34], [-1.51, 12.83, 11.23], [-3.03, 10.55, 11.75], [-1.51, 11.47, 12.65], [-3.03, 12.37, 13.55], [-1.51, 10.08, 14.04], [-3.03, 9.17, 14.94], [-1.51, 12.85, 15.85], [-3.03, 10.56, 16.33], [-1.51, 11.47, 17.23], [-3.03, 12.37, 18.14], [-1.51, 10.08, 18.62], [-3.03, 9.17, 19.53], [-1.51, 12.85, 20.45], [-3.03, 10.53, 20.97], [-1.51, 11.46, 21.83], [-3.02, 12.4, 22.75], [-1.51, 10.18, 23.33], [-3.02, 9.12, 24.14], [-1.5, 13.16, 25.19], [-3.03, 15.4, 7.02], [-1.51, 16.0, 8.0], [3.03, 3.31, 8.85], [-1.51, 14.71, 9.46], [-3.03, 13.76, 10.34], [4.54, 3.66, 11.23], [-3.03, 15.13, 11.75], [-1.51, 16.05, 12.65], [3.03, 3.2, 13.55], [-1.51, 14.66, 14.04], [-3.03, 13.76, 14.94], [4.54, 3.68, 15.85], [-3.03, 15.15, 16.33], [-1.51, 16.05, 17.23], [3.03, 3.2, 18.14], [-1.51, 14.66, 18.62], [-3.03, 13.76, 19.53], [4.54, 3.68, 20.45], [-3.02, 15.12, 20.97], [-1.51, 16.06, 21.83], [3.03, 3.23, 22.75], [-1.52, 14.77, 23.32], [-3.03, 13.72, 24.16], [4.54, 3.99, 25.2], [-0.0, 1.64, 7.02], [1.51, 2.24, 8.0], [-0.0, 3.31, 8.85], [-4.54, 14.71, 9.46], [-0.0, 0.0, 10.34], [1.51, 3.66, 11.23], [0.0, 1.37, 11.75], [1.51, 2.29, 12.65], [-0.0, 3.2, 13.55], [-4.54, 14.66, 14.04], [0.0, 0.0, 14.94], [1.51, 3.68, 15.85], [-0.0, 1.39, 16.33], [1.51, 2.29, 17.23], [-0.0, 3.2, 18.14], [-4.54, 14.66, 18.62], [0.0, 0.0, 19.53], [1.52, 3.68, 20.45], [0.0, 1.36, 20.96], [1.52, 2.3, 21.83], [0.0, 3.23, 22.73], [-4.54, 14.78, 23.34], [-0.0, 18.31, 24.17], [1.51, 3.94, 25.18], [-0.0, 6.22, 7.02], [1.51, 6.82, 8.0], [-0.0, 7.89, 8.85], [1.51, 5.54, 9.46], [-0.0, 4.59, 10.34], [1.51, 8.25, 11.23], [0.0, 5.96, 11.75], [1.51, 6.88, 12.65], [-0.0, 7.78, 13.55], [1.51, 5.49, 14.04], [0.0, 4.59, 14.94], [1.51, 8.27, 15.85], [-0.0, 5.97, 16.33], [1.51, 6.88, 17.23], [-0.0, 7.78, 18.14], [1.51, 5.49, 18.62], [0.0, 4.59, 19.53], [1.51, 8.26, 20.45], [0.0, 5.94, 20.97], [1.51, 6.88, 21.83], [0.0, 7.81, 22.75], [1.51, 5.6, 23.34], [0.0, 4.52, 24.15], [1.52, 8.55, 25.2], [-0.0, 10.81, 7.02], [1.51, 11.41, 8.0], [-0.0, 12.48, 8.85], [1.51, 10.13, 9.46], [-0.0, 9.18, 10.34], [1.51, 12.83, 11.23], [0.0, 10.55, 11.75], [1.51, 11.47, 12.65], [0.0, 12.37, 13.55], [1.51, 10.08, 14.04], [0.0, 9.17, 14.94], [1.51, 12.85, 15.85], [-0.0, 10.56, 16.33], [1.51, 11.47, 17.23], [0.0, 12.37, 18.14], [1.51, 10.08, 18.62], [0.0, 9.17, 19.53], [1.51, 12.85, 20.45], [-0.0, 10.53, 20.96], [1.51, 11.46, 21.83], [-0.0, 12.4, 22.73], [1.52, 10.18, 23.33], [0.0, 9.12, 24.17], [1.51, 13.07, 25.12], [-0.0, 15.4, 7.02], [-4.54, 11.41, 8.0], [-0.0, 17.07, 8.85], [1.51, 14.71, 9.46], [-0.0, 13.76, 10.34], [-4.54, 12.83, 11.23], [0.0, 15.13, 11.75], [-4.54, 11.47, 12.65], [-0.0, 16.96, 13.55], [1.51, 14.66, 14.04], [-0.0, 13.76, 14.94], [-4.54, 12.85, 15.85], [0.0, 15.15, 16.33], [-4.54, 11.47, 17.23], [-0.0, 16.96, 18.14], [1.51, 14.66, 18.62], [-0.0, 13.76, 19.53], [-4.54, 12.85, 20.45], [0.0, 15.12, 20.97], [-4.54, 11.47, 21.83], [-0.0, 16.99, 22.75], [1.52, 14.78, 23.34], [-0.0, 13.72, 24.13], [-4.54, 13.13, 25.19], [3.03, 6.22, 7.02], [4.54, 6.82, 8.0], [3.03, 7.89, 8.85], [4.54, 5.54, 9.46], [3.03, 4.59, 10.34], [-1.51, 3.66, 11.23], [3.03, 5.96, 11.75], [4.54, 6.88, 12.65], [3.03, 7.78, 13.55], [4.54, 5.49, 14.04], [3.03, 4.59, 14.94], [-1.51, 3.68, 15.85], [3.03, 5.97, 16.33], [4.54, 6.88, 17.23], [3.03, 7.78, 18.14], [4.54, 5.49, 18.62], [3.03, 4.59, 19.53], [-1.51, 3.67, 20.44], [3.02, 5.95, 20.96], [4.54, 6.88, 21.82], [3.03, 7.81, 22.74], [4.54, 5.6, 23.32], [3.02, 4.56, 24.16], [-1.51, 3.87, 25.15], [3.03, 10.81, 7.02], [-1.51, 6.82, 8.0], [-3.03, 7.89, 8.85], [-1.51, 5.54, 9.46], [3.03, 9.18, 10.34], [-1.51, 8.25, 11.23], [3.03, 10.55, 11.75], [-1.51, 6.88, 12.65], [-3.03, 7.78, 13.55], [-1.51, 5.49, 14.04], [3.03, 9.17, 14.94], [-1.51, 8.27, 15.85], [3.03, 10.56, 16.33], [-1.51, 6.88, 17.23], [-3.03, 7.78, 18.14], [-1.51, 5.49, 18.62], [3.03, 9.17, 19.53], [-1.51, 8.26, 20.45], [3.03, 10.53, 20.97], [-1.51, 6.87, 21.83], [-3.02, 7.81, 22.72], [-1.51, 5.6, 23.36], [3.03, 9.11, 24.16], [-1.52, 8.54, 25.18], [-0.84, 16.66, 39.06], [2.9, 3.74, 37.6], [0.56, 4.57, 35.71], [2.55, 6.05, 33.9], [2.83, 3.62, 32.4], [0.51, 4.4, 29.58], [-0.93, 16.3, 28.01], [0.89, 2.24, 39.06], [4.63, 7.68, 37.6], [2.29, 8.5, 35.71], [-1.77, 5.39, 33.9], [4.56, 7.55, 32.4], [2.26, 8.32, 29.71], [0.77, 1.93, 27.88], [-1.7, 5.52, 39.06], [2.04, 10.95, 37.6], [-0.3, 11.78, 35.71], [1.69, 13.25, 33.9], [1.96, 10.81, 32.4], [-0.39, 11.62, 29.88], [-1.88, 5.32, 28.0], [2.62, 6.17, 39.06], [0.31, 7.02, 37.6], [-2.03, 7.85, 35.71], [-0.04, 9.32, 33.9], [0.24, 6.88, 32.4], [-2.09, 7.68, 29.86], [2.5, 5.93, 27.89], [1.76, 13.38, 39.06], [-0.56, 14.23, 37.6], [-2.89, 15.05, 35.71], [-0.91, 16.53, 33.9], [-0.65, 14.09, 32.4], [-3.01, 14.91, 29.71], [1.61, 13.1, 28.18], [0.03, 9.45, 39.06], [-2.29, 10.3, 37.6], [-4.62, 11.12, 35.71], [-2.64, 12.6, 33.9], [-2.37, 10.16, 32.4], [-4.73, 10.97, 29.88], [-0.14, 9.19, 28.12], [-2.56, 12.73, 39.06], [-4.88, 13.57, 37.6], [4.89, 5.22, 35.71], [0.82, 2.11, 33.9], [-4.96, 13.45, 32.4], [4.81, 5.06, 29.62], [-2.72, 12.38, 28.11]], "relaxed_positions_A": [[-3.03, 10.81, 7.02], [-1.51, 11.41, 8.0], [-3.03, 12.48, 8.85], [-1.51, 10.13, 9.46], [-3.03, 9.18, 10.34], [-1.51, 12.83, 11.23], [-3.03, 10.55, 11.75], [-1.51, 11.47, 12.65], [-3.03, 12.37, 13.55], [-1.51, 10.08, 14.04], [-3.03, 9.17, 14.94], [-1.51, 12.85, 15.85], [-3.03, 10.56, 16.33], [-1.51, 11.47, 17.23], [-3.03, 12.37, 18.14], [-1.51, 10.08, 18.62], [-3.03, 9.17, 19.53], [-1.52, 12.83, 20.42], [-3.03, 10.54, 20.97], [-1.52, 11.47, 21.85], [-3.02, 12.44, 22.72], [-1.51, 10.2, 23.36], [-3.02, 9.11, 24.15], [-1.5, 13.1, 25.13], [-3.03, 15.4, 7.02], [-1.51, 16.0, 8.0], [3.03, 3.31, 8.85], [-1.51, 14.71, 9.46], [-3.03, 13.76, 10.34], [4.54, 3.66, 11.23], [-3.03, 15.13, 11.75], [-1.51, 16.05, 12.65], [3.03, 3.2, 13.55], [-1.51, 14.66, 14.04], [-3.03, 13.76, 14.94], [4.54, 3.68, 15.85], [-3.03, 15.15, 16.33], [-1.51, 16.05, 17.23], [3.03, 3.2, 18.14], [-1.51, 14.66, 18.62], [-3.03, 13.76, 19.53], [4.54, 3.67, 20.42], [-3.02, 15.13, 20.96], [-1.51, 16.07, 21.86], [3.03, 3.27, 22.71], [-1.52, 14.79, 23.34], [-3.03, 13.72, 24.18], [4.54, 3.92, 25.13], [-0.0, 1.64, 7.02], [1.51, 2.24, 8.0], [-0.0, 3.31, 8.85], [-4.54, 14.71, 9.46], [-0.0, 0.0, 10.34], [1.51, 3.66, 11.23], [0.0, 1.37, 11.75], [1.51, 2.29, 12.65], [0.0, 3.2, 13.55], [-4.54, 14.66, 14.04], [0.0, 0.0, 14.94], [1.51, 3.68, 15.85], [0.0, 1.39, 16.33], [1.51, 2.29, 17.23], [0.0, 3.2, 18.14], [-4.54, 14.66, 18.62], [0.0, 0.0, 19.53], [1.52, 3.66, 20.42], [0.0, 1.36, 20.96], [1.52, 2.31, 21.85], [0.01, 3.27, 22.68], [-4.53, 14.79, 23.35], [0.0, 18.32, 24.19], [1.51, 3.86, 25.11], [-0.0, 6.22, 7.02], [1.51, 6.82, 8.0], [-0.0, 7.89, 8.85], [1.51, 5.54, 9.46], [-0.0, 4.59, 10.34], [1.51, 8.25, 11.23], [0.0, 5.96, 11.75], [1.51, 6.88, 12.65], [0.0, 7.78, 13.55], [1.51, 5.49, 14.04], [0.0, 4.59, 14.94], [1.51, 8.27, 15.85], [0.0, 5.97, 16.33], [1.51, 6.88, 17.23], [0.0, 7.78, 18.14], [1.51, 5.49, 18.62], [0.0, 4.59, 19.53], [1.51, 8.25, 20.42], [-0.0, 5.94, 20.97], [1.51, 6.89, 21.85], [-0.0, 7.84, 22.71], [1.5, 5.62, 23.35], [-0.0, 4.51, 24.17], [1.52, 8.45, 25.13], [-0.0, 10.81, 7.02], [1.51, 11.41, 8.0], [-0.0, 12.48, 8.85], [1.51, 10.13, 9.46], [-0.0, 9.18, 10.34], [1.51, 12.83, 11.23], [0.0, 10.55, 11.75], [1.51, 11.47, 12.65], [0.0, 12.37, 13.55], [1.51, 10.08, 14.04], [0.0, 9.17, 14.94], [1.51, 12.85, 15.85], [0.0, 10.56, 16.33], [1.51, 11.47, 17.23], [0.0, 12.37, 18.14], [1.51, 10.08, 18.62], [0.0, 9.17, 19.53], [1.51, 12.83, 20.42], [-0.0, 10.53, 20.96], [1.51, 11.46, 21.85], [-0.01, 12.44, 22.69], [1.51, 10.19, 23.35], [0.0, 9.11, 24.19], [1.51, 12.99, 25.04], [-0.0, 15.4, 7.02], [-4.54, 11.41, 8.0], [-0.0, 17.07, 8.85], [1.51, 14.71, 9.46], [-0.0, 13.76, 10.34], [-4.54, 12.83, 11.23], [0.0, 15.13, 11.75], [-4.54, 11.47, 12.65], [0.0, 16.96, 13.55], [1.51, 14.66, 14.04], [0.0, 13.76, 14.94], [-4.54, 12.85, 15.85], [0.0, 15.15, 16.33], [-4.54, 11.47, 17.23], [0.0, 16.96, 18.14], [1.51, 14.66, 18.62], [0.0, 13.76, 19.53], [-4.54, 12.84, 20.43], [0.0, 15.13, 20.97], [-4.54, 11.48, 21.86], [0.0, 17.03, 22.72], [1.52, 14.8, 23.36], [-0.0, 13.72, 24.15], [-4.54, 13.07, 25.14], [3.03, 6.22, 7.02], [4.54, 6.82, 8.0], [3.03, 7.89, 8.85], [4.54, 5.54, 9.46], [3.03, 4.59, 10.34], [-1.51, 3.66, 11.23], [3.03, 5.96, 11.75], [4.54, 6.88, 12.65], [3.03, 7.78, 13.55], [4.54, 5.49, 14.04], [3.03, 4.59, 14.94], [-1.51, 3.68, 15.85], [3.03, 5.97, 16.33], [4.54, 6.88, 17.23], [3.03, 7.78, 18.14], [4.54, 5.49, 18.62], [3.03, 4.59, 19.53], [-1.51, 3.66, 20.42], [3.02, 5.95, 20.96], [4.54, 6.89, 21.84], [3.02, 7.85, 22.69], [4.54, 5.62, 23.34], [3.02, 4.56, 24.19], [-1.5, 3.76, 25.06], [3.03, 10.81, 7.02], [-1.51, 6.82, 8.0], [-3.03, 7.89, 8.85], [-1.51, 5.54, 9.46], [3.03, 9.18, 10.34], [-1.51, 8.25, 11.23], [3.03, 10.55, 11.75], [-1.51, 6.88, 12.65], [-3.03, 7.78, 13.55], [-1.51, 5.49, 14.04], [3.03, 9.17, 14.94], [-1.51, 8.27, 15.85], [3.03, 10.56, 16.33], [-1.51, 6.88, 17.23], [-3.03, 7.78, 18.14], [-1.51, 5.49, 18.62], [3.03, 9.17, 19.53], [-1.51, 8.24, 20.42], [3.03, 10.53, 20.97], [-1.51, 6.88, 21.86], [-3.02, 7.85, 22.68], [-1.52, 5.61, 23.37], [3.03, 9.1, 24.19], [-1.53, 8.44, 25.11], [-0.85, 16.65, 38.95], [2.89, 3.74, 37.5], [0.55, 4.56, 35.6], [2.54, 6.04, 33.79], [2.82, 3.62, 32.27], [0.51, 4.39, 29.45], [-0.9, 16.28, 27.95], [0.88, 2.24, 38.95], [4.62, 7.67, 37.5], [2.28, 8.49, 35.6], [-1.79, 5.38, 33.79], [4.56, 7.54, 32.27], [2.27, 8.31, 29.62], [0.78, 1.92, 27.78], [-1.71, 5.51, 38.95], [2.02, 10.95, 37.5], [-0.31, 11.77, 35.6], [1.67, 13.25, 33.79], [1.95, 10.8, 32.28], [-0.39, 11.61, 29.87], [-1.89, 5.36, 27.92], [2.61, 6.17, 38.95], [0.29, 7.01, 37.5], [-2.04, 7.84, 35.6], [-0.06, 9.32, 33.79], [0.23, 6.88, 32.28], [-2.07, 7.67, 29.81], [2.51, 5.95, 27.78], [1.75, 13.38, 38.95], [-0.57, 14.22, 37.5], [-2.91, 15.05, 35.6], [-0.92, 16.52, 33.79], [-0.67, 14.09, 32.28], [-3.02, 14.9, 29.63], [1.62, 13.12, 28.18], [0.02, 9.44, 38.95], [-2.3, 10.29, 37.5], [-4.64, 11.11, 35.6], [-2.65, 12.59, 33.79], [-2.38, 10.15, 32.29], [-4.74, 10.98, 29.86], [-0.13, 9.23, 28.08], [-2.58, 12.72, 38.95], [-4.89, 13.57, 37.5], [4.88, 5.22, 35.6], [0.81, 2.11, 33.79], [-4.98, 13.45, 32.28], [4.8, 5.05, 29.51], [-2.7, 12.35, 28.09]], "largest_force_eV_per_A": 0.054}, "notes_on_the_results": {"warnings": ["Bi₄Se₃ has few states at its Fermi level, which its faces, strain or doping can therefore move, and it's calculated without spin–orbit coupling. On this k-mesh its slab shows a gap of 0.12 eV, within which that level is unsure, and the standard errors allow half of it."]}, "run_times": ["structure search with the learned potential PET-MAD and D3 (241 atoms): 326 s on 16 vCPUs (Intel Xeon).", "r²SCAN+rVV10 potentials and edges of a bulk crystal in our DFT code (6 atoms): 3 s on 16 vCPUs (AMD EPYC).", "HSE06 band edges of a bulk crystal in our DFT code (6 atoms): 5 s on 16 vCPUs (Intel Xeon).", "r²SCAN+rVV10 relaxation of a slab in our DFT code, 5 runs (49 to 241 atoms): 38 to 966 s each on 16 vCPUs (AMD EPYC, Intel Xeon).", "r²SCAN+rVV10 single point of a slab in our DFT code, 3 runs (192 to 241 atoms): 174 to 1,065 s each on 60 vCPUs (Intel Xeon).", "r²SCAN+rVV10 single point of a slab in our DFT code, 2 runs (49 atoms): 82 to 114 s each on 16 vCPUs (AMD EPYC, Intel Xeon)."]}